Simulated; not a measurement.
{"series": "Guests on sites of Sc at the coherent twin boundary on (1 1 1) in L1₂ Al3Sc", "what_changes": "the guest", "about": "These values are gathered from the members' own records, and the series may have further members that aren't given here. A pair of members is compared in the methods that have both. The methods disagree on it if two put it in opposite orders, each by more than any stated margin, and it's otherwise too close to tell if one is within that margin. Signs are counted likewise. A percentage is null where the mean size is within the margin. Agreement between methods doesn't show that they're right.", "quantities": [{"quantity": "the segregation energy on the site nearest the fault's middle, in eV", "methods_and_checks": ["Each energy is against a site far from the fault, and is negative where the fault binds the guest. r²SCAN relaxed a member in our DFT code, with plane waves and PAW, and any other functional is a single point on that structure, scaled to its own volume but for HSE06 and TASK. These segregation energies haven't been checked against measurements."], "members": [{"member": "Ti on a site of Sc", "note": "The two farthest sites differ by 0.027 eV, or 54% of the largest energy near the fault, so the reference is that uncertain.", "r2SCAN": 0.05, "PBEsol": 0.037, "RPBE": 0.037}, {"member": "Cr on a site of Sc", "note": "The two farthest sites differ by 0.049 eV, or 55% of the largest energy near the fault, so the reference is that uncertain.", "r2SCAN": -0.038, "PBEsol": -0.018, "RPBE": -0.016}, {"member": "Mn on a site of Sc", "note": "The two farthest sites differ by 0.045 eV, or 60% of the largest energy near the fault, so the reference is that uncertain.", "r2SCAN": -0.046, "PBEsol": -0.002, "RPBE": -0.008, "r2SCAN in VASP": -0.049}, {"member": "Fe on a site of Sc", "note": "The two farthest sites differ by 0.066 eV, or 43% of the largest energy near the fault, so the reference is that uncertain.", "r2SCAN": 0.053, "PBEsol": -0.012, "RPBE": 0.017}, {"member": "Co on a site of Sc", "note": "The two farthest sites differ by 0.026 eV, or 12% of the largest energy near the fault, so the reference is that uncertain. The guest's moment differs by over 1 μB between sites, so their energies are of unlike magnetic states. The guest lies 0.7 Å off its site at the reference, and not every direction was tried at each site. In PBEsol the largest moments at the main sites are 0, 0 and 0 μB, unlike r²SCAN's, so its energies are of another magnetic state. In RPBE the largest moments at the main sites are 0, 0 and 0 μB, unlike r²SCAN's, so its energies are of another magnetic state.", "r2SCAN": -0.151, "PBEsol": -0.073, "RPBE": -0.055}, {"member": "Zr on a site of Sc", "note": "The two farthest sites differ by 0.024 eV, or 25% of the largest energy near the fault, so the reference is that uncertain.", "r2SCAN": 0.095, "PBEsol": 0.079, "RPBE": 0.072}, {"member": "Hf on a site of Sc", "note": "The two farthest sites differ by 0.018 eV, or 26% of the largest energy near the fault, so the reference is that uncertain.", "r2SCAN": 0.068, "PBEsol": 0.059, "RPBE": 0.053}], "agreement": {"margin": 0.01, "all methods": {"on_each_member's_sign": {"agree": 5, "disagree": 1, "too_close_to_tell": 1}, "on_each_pair's_order": {"agree": 17, "disagree": 0, "too_close_to_tell": 4}}, "PBEsol against r2SCAN": {"on_each_member's_sign": {"agree": 5, "disagree": 1, "too_close_to_tell": 1}, "on_each_pair's_order": {"agree": 17, "disagree": 0, "too_close_to_tell": 4}, "mean_difference": 0.00557, "mean_absolute_difference_as_percent_of_the_mean_size": 48.9, "mean_absolute_difference_in_changes_between_members_as_percent_of_their_mean_size": 55.1}, "RPBE against r2SCAN": {"on_each_member's_sign": {"agree": 6, "disagree": 0, "too_close_to_tell": 1}, "on_each_pair's_order": {"agree": 19, "disagree": 0, "too_close_to_tell": 2}, "mean_difference": 0.00986, "mean_absolute_difference_as_percent_of_the_mean_size": 48.5, "mean_absolute_difference_in_changes_between_members_as_percent_of_their_mean_size": 52.5}}}, {"quantity": "the segregation energy on the next site, 2.3 Å from the fault's middle, in eV", "methods_and_checks": ["Each energy is against a site far from the fault, and is negative where the fault binds the guest. r²SCAN relaxed a member in our DFT code, with plane waves and PAW, and any other functional is a single point on that structure, scaled to its own volume but for HSE06 and TASK. These segregation energies haven't been checked against measurements."], "members": [{"member": "Ti on a site of Sc", "note": "The two farthest sites differ by 0.027 eV, or 54% of the largest energy near the fault, so the reference is that uncertain.", "r2SCAN": 0.037, "PBEsol": 0.028, "RPBE": 0.03}, {"member": "Cr on a site of Sc", "note": "The two farthest sites differ by 0.049 eV, or 55% of the largest energy near the fault, so the reference is that uncertain.", "r2SCAN": -0.089, "PBEsol": -0.085, "RPBE": -0.079}, {"member": "Mn on a site of Sc", "note": "The two farthest sites differ by 0.045 eV, or 60% of the largest energy near the fault, so the reference is that uncertain.", "r2SCAN": -0.075, "PBEsol": -0.114, "RPBE": -0.091, "r2SCAN in VASP": -0.074}, {"member": "Fe on a site of Sc", "note": "The two farthest sites differ by 0.066 eV, or 43% of the largest energy near the fault, so the reference is that uncertain.", "r2SCAN": -0.154, "PBEsol": -0.2, "RPBE": -0.169}, {"member": "Co on a site of Sc", "note": "The two farthest sites differ by 0.026 eV, or 12% of the largest energy near the fault, so the reference is that uncertain. The guest's moment differs by over 1 μB between sites, so their energies are of unlike magnetic states. The guest lies 0.7 Å off its site at the reference, and not every direction was tried at each site. In PBEsol the largest moments at the main sites are 0, 0 and 0 μB, unlike r²SCAN's, so its energies are of another magnetic state. In RPBE the largest moments at the main sites are 0, 0 and 0 μB, unlike r²SCAN's, so its energies are of another magnetic state.", "r2SCAN": -0.219, "PBEsol": -0.239, "RPBE": -0.208}, {"member": "Zr on a site of Sc", "note": "The two farthest sites differ by 0.024 eV, or 25% of the largest energy near the fault, so the reference is that uncertain.", "r2SCAN": 0.04, "PBEsol": 0.036, "RPBE": 0.036}, {"member": "Hf on a site of Sc", "note": "The two farthest sites differ by 0.018 eV, or 26% of the largest energy near the fault, so the reference is that uncertain.", "r2SCAN": 0.048, "PBEsol": 0.041, "RPBE": 0.04}], "agreement": {"margin": 0.01, "all methods": {"on_each_member's_sign": {"agree": 7, "disagree": 0}, "on_each_pair's_order": {"agree": 17, "disagree": 1, "too_close_to_tell": 3}}, "PBEsol against r2SCAN": {"on_each_member's_sign": {"agree": 7, "disagree": 0}, "on_each_pair's_order": {"agree": 18, "disagree": 1, "too_close_to_tell": 2}, "mean_difference": -0.0173, "mean_absolute_difference_as_percent_of_the_mean_size": 19.5, "mean_absolute_difference_in_changes_between_members_as_percent_of_their_mean_size": 17.7}, "RPBE against r2SCAN": {"on_each_member's_sign": {"agree": 7, "disagree": 0}, "on_each_pair's_order": {"agree": 17, "disagree": 1, "too_close_to_tell": 3}, "mean_difference": -0.00414, "mean_absolute_difference_as_percent_of_the_mean_size": 10.7, "mean_absolute_difference_in_changes_between_members_as_percent_of_their_mean_size": 10.3}}}]}